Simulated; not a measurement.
{"reaction": "ReCl5 + Al(C2H5)3 → Re(C2H5)Cl4 + Al(C2H5)2Cl", "what": "Exchange of ligands in the gas: Cl on Re changes places with C2H5 on the Al of Al(C2H5)3.", "about": "One reaction of two uncharged molecules in the gas. The first is a precursor for atomic layer or chemical vapour deposition, a fragment of one or the product of its earlier exchanges, and the other a co-reactant, etchant, by-product or radical that it may meet. Such reactions run where doses overlap, and are only analogues of those on a surface. The reaction was listed by rule, so the same pair may react faster in another way, and its molecules may never have been made. Each is taken as a monomer, though some, such as BH3 and many of Al's, dimerise. Formulas show which atoms are joined, and no multiple bonds.", "method": {"program": "PySCF 2.15.1, in Gaussian basis sets with density fitting. Elements beyond Kr have scalar-relativistic core potentials, and lighter ones no relativity.", "search": "The learned potential OrbMol-v2 searched each molecule's shapes, conformers and spins. It sought the path from random guesses with the bonds half made, and by drawing the free molecules together, and followed each saddle down on both sides. Isomers of one complex are taken to interconvert freely.", "structures": "The lowest few forms of each molecule and the lowest path's saddles were relaxed in ωB97X-D3(BJ), in def2-TZVP with def2-SVP on C and H. So were that path's intermediates, and the reactants' complex and the deepest one where the potential binds them by over 34 kJ/mol, in one whole spin. That functional also gave the harmonic vibrations (by finite differences), the dipoles, the Mayer bond orders and the Hirshfeld charges, whose free atoms are spherical, spin-restricted Hartree–Fock ones. A structure that is marked as repeated is ωB97X-V's instead, as are its vibrations.", "energies": "Single points on those structures in def2-TZVPD, with no counterpoise correction. ωB97M-V is the main method, and each molecule has the spin that is lowest in it. Open shells are unrestricted, and so is a singlet saddle, pair's complex or molecule with a partly filled d shell, where ωB97X-D3(BJ) finds that lower. Those states were tested for stability only in that functional, from which the others start. The d⁰ molecules of Cr, Ru and Os were tested too, unless a doubt says otherwise, but are taken as open shells only where all four functionals prefer that by 8 kJ/mol or more, since exact exchange favours it. Other singlet molecules are restricted and untested. r²SCAN has no exact exchange, and usually puts barriers too low. Spin–orbit coupling is left out, but for the levels of free O, OH and halogen atoms, which are from separate first-order PBE0 runs in our DFT code.", "CCSD(T)": "On restricted Hartree–Fock orbitals with a frozen core, in def2-TZVPP, plus MP2's change on going to def2-QZVPP. It isn't extrapolated to a complete basis. Transition metals' outer s and p shells, and the d shells of Ga to Br and In to I, are correlated in these valence bases with no counterpoise correction, which overbinds their saddles and complexes (by up to 26 kJ/mol, or 39%, in a few tests in MP2).", "thermal_terms": "Ideal gases at 1 bar, of rigid rotors with unscaled harmonic vibrations, each in one conformer. The entropy of modes under about 100 cm⁻¹ is damped by Grimme's formula. All the methods share these terms.", "rates": "Transition-state theory from the free reactants over each saddle, with Eckart's tunnelling. That is in series with their meeting, as hard spheres 5 Å across, and with the products' parting, by detailed balance with such a meeting (or for a single product, with its falling apart at kT/h). They're forward rates, in the limit of high pressure, with any complex in a steady state. An error of 10 kJ/mol changes one eightfold at 300 °C. The shared entropies' error can be tenfold too, and isn't in the spread."}, "known_errors": ["Against measurements on small molecules, ωB97M-V missed three of our five marks. Its reaction enthalpies are off by 7 kJ/mol on average (8%) in 27 cases with no transition metal, which passed, and by 20 (24%) in 14 with one, which missed. Its 16 rates of abstraction are off threefold on average, which passed. Its 12 other rates are off twentyfold, and their changes between like cases by 106%, which missed. The worst are its only two of transition metals: Ti(NMe2)4 with NH3 is ten million times too slow, for no known reason, and Fe(CO)4 with H2, which changes spin, 20,000 times too fast. Its 20 activation energies are off by 7 kJ/mol (42%), which missed. In that order CCSD(T), which lacks that Ti case, is off by 6%, 16%, elevenfold, eightfold and 21%. Four more cases have no calculated rate. Nearly all the rates are of silanes and germanes, and none is of Mo, W, Ru, Rh or Ir, nor of an exchange between centres, a silylation, an addition to an oxo or a transfer of O.", "In 47 random cases with a rate, most of them small, a separate search from other random starts gave one over ten times higher in 1 (2%), by 300,000 times, and over ten times lower in 2.", "DFT refines only the potential's lowest saddle for a stage, unless that fails. "], "molecules": {"ReCl5": {"spin": "triplet", "other_spins_over_it_kJ_mol": {"singlet, as one determinant that mixes spins (⟨S²⟩ is 1.00 in ωB97M-V), so the pure spin's gap can be twice this": {"ωB97M-V": 32.3, "PW6B95-D3(BJ)": 27.5, "PBE0-D3(BJ)": 29.9, "r²SCAN-D4": 32.7}}, "reacting_bonds": ["Re–Cl 2.29 Å, order 1.04"], "charges_e": ["Re +0.46"], "dipole_D": 0.01, "symmetry_number": 6}, "Al(C2H5)3": {"spin": "singlet", "reacting_bonds": ["Al–C 1.96 Å, order 1.03"], "charges_e": ["Al +0.57"], "dipole_D": 0.0, "symmetry_number": 3}, "Re(C2H5)Cl4": {"repeated": "So it was repeated in ωB97X-V, which gave any structure and vibrations here. ", "spin": "triplet", "other_spins_over_it_kJ_mol": {"singlet, as one determinant that mixes spins (⟨S²⟩ is 1.00 in ωB97M-V), so the pure spin's gap can be twice this": {"ωB97M-V": 33.3, "PW6B95-D3(BJ)": 28.2, "PBE0-D3(BJ)": 30.9, "r²SCAN-D4": 34.6}}, "reacting_bonds": ["Re–C 2.06 Å, order 0.99"], "charges_e": ["Re +0.45"], "dipole_D": 3.4, "symmetry_number": 1}, "Al(C2H5)2Cl": {"spin": "singlet", "reacting_bonds": ["Al–Cl 2.11 Å, order 1.14"], "charges_e": ["Al +0.56"], "dipole_D": 2.16, "symmetry_number": 2}}, "reaction_enthalpy_at_298_K_kJ_mol": {"ωB97M-V": -136.8, "PW6B95-D3(BJ)": -130.0, "PBE0-D3(BJ)": -129.0, "r²SCAN-D4": -124.4, "CCSD(T)": -139.6, "range": "15.2 kJ/mol, 12% of their mean size", "signs": "agree"}, "of_which_zero_point_kJ_mol": 3.4, "reaction_entropy_at_298_K_J_mol_K": 5.9, "ωB97M-V_reaction_free_energy_at_1_bar_kJ_mol": {"100 °C": -139.5, "200 °C": -140.8, "300 °C": -142.2, "400 °C": -143.8}, "paths": [{"whole_spin": "triplet", "tries": 88, "path": "The lowest found. A lower one may exist.", "stages": [{"repeated": "So it was repeated in ωB97X-V, which gave any structure and vibrations here.", "no_barrier": "On the potential the free reactants can fall together into the products' complex with no barrier. ωB97X-V single points at 26 places on that approach, from -1 to -133 kJ/mol over those molecules in their lowest spins (with the zero of the first run), show none over 4 kJ/mol, though one between two of them wouldn't show, and that functional and basis tend to bind more than ωB97M-V does."}], "lowest_complexes_found": [{"what": "the products' complex", "enthalpy_over_the_free_reactants_at_298_K_kJ_mol": {"ωB97M-V": -215.3, "PW6B95-D3(BJ)": -209.7, "PBE0-D3(BJ)": -202.7, "r²SCAN-D4": -200.1, "range": "15.2 kJ/mol, 7% of their mean size", "signs": "agree"}, "entropy_at_298_K_J_mol_K": -196.0, "parting": ["Re–Cl 2.57 Å, order 0.51", "Al–C 3.45 Å, order 0.00"], "forming": ["Re–C 2.11 Å, order 1.02", "Al–Cl 2.28 Å, order 0.67"], "other_bonds_between_the_two": ["Cl–Al 2.32 Å, order 0.60"], "charge_on_the_first_reactants_atoms_e": -0.04, "spin_on_them": 2.02}, {"what": "the reactants' complex", "enthalpy_over_the_free_reactants_at_298_K_kJ_mol": {"ωB97M-V": -41.3, "PW6B95-D3(BJ)": -44.5, "PBE0-D3(BJ)": -42.8, "r²SCAN-D4": -40.6, "range": "3.9 kJ/mol, 9% of their mean size", "signs": "agree"}, "entropy_at_298_K_J_mol_K": -171.8, "parting": ["Re–Cl 2.35 Å, order 0.83", "Al–C 1.97 Å, order 1.01"], "forming": ["Re–C 4.32 Å, order 0.00", "Al–Cl 2.58 Å, order 0.27"], "charge_on_the_first_reactants_atoms_e": 0.31, "spin_on_them": 1.98}]}], "rates": {"no_saddle": "The methods enter only by the reaction's free energy, so their agreement says nothing of the rate's error.", "°C": [100, 200, 300, 400], "log10_rate_constant_cm3_per_molecule_and_s": {"hard spheres": [-9.6, -9.6, -9.5, -9.5]}, "ωB97M-V_log10_chance_per_collision": [0.0, 0.0, 0.0, 0.0], "ωB97M-V_limited_at_300_°C_by": "the reactants' meeting, so this is only a ceiling, and the need to line up can make the real rate far lower"}, "doubts": ["An open 5d shell has strong spin–orbit coupling, which is left out, and can move these energies by tens of kJ/mol."], "run_times": ["search over shapes, conformers and spins, with the learned potential OrbMol-v2, 4 runs (6 to 22 atoms): 32 to 98 s each on 4 vCPUs (AMD EPYC, Intel Xeon).", "ωB97X-D3(BJ) relaxations and vibrations, and single points in four functionals, in PySCF (6 atoms): 3,505 s on 16 vCPUs (AMD EPYC).", "ωB97X-D3(BJ) relaxations and vibrations, and single points in four functionals, in PySCF, 3 runs (12 to 22 atoms): 462 to 4,545 s each on 8 vCPUs (AMD EPYC).", "search for a reaction's path, with the learned potential OrbMol-v2 (28 atoms): 761 s on 16 vCPUs (Intel Xeon).", "ωB97X-D3(BJ) single points along a path, and a saddle search from its top, in PySCF (28 atoms): 37,552 s on 16 vCPUs (AMD EPYC).", "ωB97X-V single points along a path, in PySCF (28 atoms): 9,593 s on 32 vCPUs (AMD EPYC).", "ωB97X-D3(BJ) relaxation of a complex, its vibrations, and single points in four functionals, in PySCF, 2 runs (28 atoms): 9,353 to 16,544 s each on 16 vCPUs (AMD EPYC, Intel Xeon).", "CCSD(T) in a triple-zeta basis, and MP2 in that and a quadruple-zeta one, in PySCF, 2 runs (6 to 16 atoms): 795 to 4,475 s each on 16 vCPUs (AMD EPYC).", "CCSD(T) in a triple-zeta basis, and MP2 in that and a quadruple-zeta one, in PySCF, 2 runs (12 to 22 atoms): 1,993 to 10,809 s each on 32 vCPUs (AMD EPYC).", "ωB97X-V relaxations and vibrations, and single points in four functionals, in PySCF (12 atoms): 883 s on 32 vCPUs (Intel Xeon)."]}